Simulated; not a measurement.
{"series": "Pairs of an interstitial O with a defect between the sites in crystalline InGaZnO4 with Ga and Zn ordered, at the charge +2", "what_changes": "the partner", "about": "These values are gathered from the members' own records, and the series may have further members that aren't given here. A pair of members is compared in the methods that have both. The methods disagree on it if two put it in opposite orders, each by more than any stated margin, and it's otherwise too close to tell if one is within that margin. Signs are counted likewise. A percentage is null where the mean size is within the margin. Agreement between methods doesn't show that they're right.", "quantities": [{"quantity": "the relaxation volume with the Fermi level tied to the conduction band's edge, in Å³", "methods_and_checks": ["Plane-wave PAW DFT, from supercells' stresses, with each method on its own lattice. Against measurements, and as a share of their mean size, HSE06 missed the volumes of 12 dopants in Si, Ge, GaAs and diamond by 20% on average, the pressure shifts of 16 levels in Si, Ge, GaAs and InP by 19%, and the traceless dipoles of 6 defects in Si and diamond by 26%, with every clear sign right. Most of those levels' shifts are largely the band's own. No other host was checked, and so no oxide or nitride."], "members": [{"member": "an interstitial H", "note": "In the search this pair lay above its separated parts at every Fermi level, so it isn't bound, and would last only while they can't move.", "HSE06": 30.6, "DD-r²SCAN": 28.6, "r²SCAN": 28.1}, {"member": "an interstitial O", "note": "In the search this pair lay above its separated parts at every Fermi level, so it isn't bound, and would last only while they can't move.", "HSE06": 33.5, "DD-r²SCAN": 31.9, "r²SCAN": 32.1}], "agreement": {"margin": 0.7, "all methods": {"on_each_member's_sign": {"agree": 2, "disagree": 0}, "on_each_pair's_order": {"agree": 1, "disagree": 0}}, "DD-r²SCAN against HSE06": {"on_each_member's_sign": {"agree": 2, "disagree": 0}, "on_each_pair's_order": {"agree": 1, "disagree": 0}, "mean_difference": -1.8, "mean_absolute_difference_as_percent_of_the_mean_size": 5.6, "mean_absolute_difference_in_changes_between_members_as_percent_of_their_mean_size": 13.8}, "r²SCAN against HSE06": {"on_each_member's_sign": {"agree": 2, "disagree": 0}, "on_each_pair's_order": {"agree": 1, "disagree": 0}, "mean_difference": -1.95, "mean_absolute_difference_as_percent_of_the_mean_size": 6.1, "mean_absolute_difference_in_changes_between_members_as_percent_of_their_mean_size": 37.9}}}]}